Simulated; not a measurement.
{"reaction": "Co(CO)2(NO) + H2O → CoH(OH)(CO)2(NO)", "what": "Oxidative addition in the gas: the metal inserts into the O–H bond of H2O.", "about": "One reaction of two uncharged molecules in the gas. The first is a precursor for atomic layer or chemical vapour deposition, a fragment of one or the product of its earlier exchanges, and the other a co-reactant, etchant, by-product or radical that it may meet. Such reactions run where doses overlap, and are only analogues of those on a surface. The reaction was listed by rule, so the same pair may react faster in another way, and its molecules may never have been made. Each is taken as a monomer, though some, such as BH3 and many of Al's, dimerise. Formulas show which atoms are joined, and no multiple bonds.", "method": {"program": "PySCF 2.15.1, in Gaussian basis sets with density fitting. Elements beyond Kr have scalar-relativistic core potentials, and lighter ones no relativity.", "search": "The learned potential OrbMol-v2 searched each molecule's shapes, conformers and spins. It sought the path from random guesses with the bonds half made, and by drawing the free molecules together, and followed each saddle down on both sides. Isomers of one complex are taken to interconvert freely.", "structures": "The lowest few forms of each molecule and the lowest path's saddles were relaxed in ωB97X-D3(BJ), in def2-TZVP with def2-SVP on C and H. So were that path's intermediates, and the reactants' complex and the deepest one where the potential binds them by over 34 kJ/mol, in one whole spin. That functional also gave the harmonic vibrations (by finite differences), the dipoles, the Mayer bond orders and the Hirshfeld charges, whose free atoms are spherical, spin-restricted Hartree–Fock ones.", "energies": "Single points on those structures in def2-TZVPD, with no counterpoise correction. ωB97M-V is the main method, and each molecule has the spin that is lowest in it. Open shells are unrestricted, and so is a singlet saddle, pair's complex or molecule with a partly filled d shell, where ωB97X-D3(BJ) finds that lower. Those states were tested for stability only in that functional, from which the others start. The d⁰ molecules of Cr, Ru and Os were tested too, unless a doubt says otherwise, but are taken as open shells only where all four functionals prefer that by 8 kJ/mol or more, since exact exchange favours it. Other singlet molecules are restricted and untested. r²SCAN has no exact exchange, and usually puts barriers too low. Spin–orbit coupling is left out, but for the levels of free O, OH and halogen atoms, which are from separate first-order PBE0 runs in our DFT code.", "thermal_terms": "Ideal gases at 1 bar, of rigid rotors with unscaled harmonic vibrations, each in one conformer. The entropy of modes under about 100 cm⁻¹ is damped by Grimme's formula. All the methods share these terms.", "rates": "Transition-state theory from the free reactants over each saddle, with Eckart's tunnelling. That is in series with their meeting, as hard spheres 5 Å across, and with the products' parting, by detailed balance with such a meeting (or for a single product, with its falling apart at kT/h). They're forward rates, in the limit of high pressure, with any complex in a steady state. An error of 10 kJ/mol changes one eightfold at 300 °C. The shared entropies' error can be tenfold too, and isn't in the spread."}, "known_errors": ["Against measurements on small molecules, ωB97M-V missed three of our five marks. Its reaction enthalpies are off by 7 kJ/mol on average (8%) in 27 cases with no transition metal, which passed, and by 20 (24%) in 14 with one, which missed. Its 16 rates of abstraction are off threefold on average, which passed. Its 12 other rates are off twentyfold, and their changes between like cases by 106%, which missed. The worst are its only two of transition metals: Ti(NMe2)4 with NH3 is ten million times too slow, for no known reason, and Fe(CO)4 with H2, which changes spin, 20,000 times too fast. Its 20 activation energies are off by 7 kJ/mol (42%), which missed. In that order CCSD(T), which lacks that Ti case, is off by 6%, 16%, elevenfold, eightfold and 21%. Four more cases have no calculated rate. Nearly all the rates are of silanes and germanes, and none is of Mo, W, Ru, Rh or Ir, nor of an exchange between centres, a silylation, an addition to an oxo or a transfer of O.", "In 47 random cases with a rate, most of them small, a separate search from other random starts gave one over ten times higher in 1 (2%), by 300,000 times, and over ten times lower in 2.", "DFT refines only the potential's lowest saddle for a stage, unless that fails. "], "molecules": {"Co(CO)2(NO)": {"spin": "singlet", "charges_e": ["Co +0.10"], "dipole_D": 2.13, "symmetry_number": 1}, "H2O": {"spin": "singlet", "reacting_bonds": ["O–H 0.96 Å, order 1.00"], "dipole_D": 2.05, "symmetry_number": 2}, "CoH(OH)(CO)2(NO)": {"spin": "singlet", "other_spins_over_it_kJ_mol": {"triplet": {"ωB97M-V": 26.4, "PW6B95-D3(BJ)": 29.0, "PBE0-D3(BJ)": 32.5, "r²SCAN-D4": 59.8}}, "reacting_bonds": ["Co–O 1.82 Å, order 1.01", "Co–H 1.47 Å, order 0.80"], "charges_e": ["Co +0.06"], "dipole_D": 2.45, "symmetry_number": 1}}, "the_parted_bond_in_the_product": "O–H 2.33 Å, order 0.03", "reaction_enthalpy_at_298_K_kJ_mol": {"ωB97M-V": 82.7, "PW6B95-D3(BJ)": 96.6, "PBE0-D3(BJ)": 101.3, "r²SCAN-D4": 81.4, "range": "19.9 kJ/mol, 22% of their mean size", "signs": "agree"}, "of_which_zero_point_kJ_mol": 1.1, "reaction_entropy_at_298_K_J_mol_K": -141.1, "ωB97M-V_reaction_free_energy_at_1_bar_kJ_mol": {"100 °C": 135.5, "200 °C": 149.6, "300 °C": 163.6, "400 °C": 177.3}, "paths": [{"whole_spin": "singlet", "tries": 256, "path": "The lowest found. A lower one may exist.", "stages": [{"saddle_between": "the reactants' complex and the product, by descents in DFT", "imaginary_mode_cm-1": "857i", "enthalpy_over_the_free_reactants_at_298_K_kJ_mol": {"ωB97M-V": 141.4, "PW6B95-D3(BJ)": 147.4, "PBE0-D3(BJ)": 144.2, "r²SCAN-D4": 99.7, "range": "47.7 kJ/mol, 36% of their mean size", "signs": "agree"}, "of_which_zero_point_kJ_mol": -3.6, "entropy_at_298_K_J_mol_K": -142.6, "parting": ["O–H 1.68 Å, order 0.20"], "forming": ["Co–O 1.96 Å, order 0.72", "Co–H 1.45 Å, order 0.67"], "charge_on_the_first_reactants_atoms_e": 0.21, "spin_on_them": 0.09, "structure_Å": "Co 0.00 0.00 0.00; C -0.20 0.40 -1.78; O -0.26 0.66 -2.89; C -1.84 -0.19 0.53; O -2.92 -0.19 0.86; N 0.86 -1.42 0.36; O 1.51 -2.38 0.33; O 0.15 1.81 0.73; H 0.59 1.75 1.59; H 1.19 0.82 -0.16"}], "lowest_complexes_found": [{"what": "the reactants' complex", "enthalpy_over_the_free_reactants_at_298_K_kJ_mol": {"ωB97M-V": -52.3, "PW6B95-D3(BJ)": -47.9, "PBE0-D3(BJ)": -50.8, "r²SCAN-D4": -58.6, "range": "10.7 kJ/mol, 20% of their mean size", "signs": "agree"}, "entropy_at_298_K_J_mol_K": -132.5, "parting": ["O–H 0.97 Å, order 0.98"], "forming": ["Co–O 2.20 Å, order 0.24", "Co–H 2.65 Å, order 0.00"], "charge_on_the_first_reactants_atoms_e": -0.2, "spin_on_them": -0.01}]}], "rates": {"°C": [100, 200, 300, 400], "log10_rate_constant_cm3_per_molecule_and_s": {"ωB97M-V": [-33.5, -29.2, -26.4, -24.3], "PW6B95-D3(BJ)": [-34.3, -29.8, -26.9, -24.8], "PBE0-D3(BJ)": [-33.9, -29.5, -26.6, -24.5], "r²SCAN-D4": [-27.6, -24.6, -22.6, -21.1], "range": [6.7, 5.2, 4.3, 3.7]}, "ωB97M-V_log10_chance_per_collision": [-24.2, -20.0, -17.2, -15.2], "ωB97M-V_limited_at_300_°C_by": "a saddle", "ωB97M-V_tunnelling_factor_at_the_highest_saddle": [1.6, 1.4, 1.2, 1.2]}, "doubts": ["A single product has to lose its energy in collisions, so at a reactor's low pressure the rate can be far lower, or the product may fall apart in another way.", "Some of these results are doubtful; see the notes after them."], "notes_on_the_results": {"doubts": ["Co(CO)2(NO) mixes spins (⟨S²⟩ is 1.15 in ωB97M-V, for 0), so one determinant describes it poorly, and nothing was projected out.", "CoH(OH)(CO)2(NO) mixes spins (⟨S²⟩ is 0.79 in ωB97M-V, for 0), so one determinant describes it poorly, and nothing was projected out.", "The singlet saddle mixes spins (⟨S²⟩ is 0.63 in ωB97M-V, for 0), so one determinant describes it poorly, and nothing was projected out.", "A complex mixes spins (⟨S²⟩ is 1.19 in ωB97M-V, for 0), so one determinant describes it poorly, and nothing was projected out."]}, "run_times": ["search over shapes, conformers and spins, with the learned potential OrbMol-v2, 3 runs (3 to 10 atoms): 13 to 42 s each on 4 vCPUs (AMD EPYC, Intel Xeon).", "ωB97X-D3(BJ) relaxations and vibrations, and single points in four functionals, in PySCF, 2 runs (7 to 10 atoms): 917 to 2,937 s each on 16 vCPUs (Intel Xeon).", "ωB97X-D3(BJ) relaxations and vibrations, and single points in four functionals, in PySCF (3 atoms): 18 s on 4 vCPUs (AMD EPYC).", "search for a reaction's path, with the learned potential OrbMol-v2, 3 runs (10 atoms): 121 to 476 s each on 16 vCPUs (AMD EPYC, Intel Xeon).", "ωB97X-D3(BJ) saddle search and vibrations, and single points in four functionals, in PySCF (10 atoms): 3,875 s on 8 vCPUs (AMD EPYC).", "ωB97X-D3(BJ) relaxation of a complex, its vibrations, and single points in four functionals, in PySCF (10 atoms): 1,603 s on 8 vCPUs (AMD EPYC)."]}